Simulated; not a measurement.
{"series": "Core-level shifts of the host's atoms around a guest on a site of O next to an interstitial H in rhombohedral LaAlO₃", "what_changes": "the guest and the charge, and with them at times the shape or the kind of site", "about": "These values are gathered from the members' own records, and the series may have further members that aren't given here. A pair of members is compared in the methods that have both. The methods disagree on it if two put it in opposite orders, each by more than any stated margin, and it's otherwise too close to tell if one is within that margin. Signs are counted likewise. A percentage is null where the mean size is within the margin. Agreement between methods doesn't show that they're right.", "quantities": [{"quantity": "the Al 2p shift of the defect's own Al, or else of the one whose bonds it changes most, or if our count of bonds finds none, of the one within 5.5 Å that has the largest initial-state shift, against its own site in the perfect crystal (or, if it's on none, the mean of the sites), in eV", "methods_and_checks": ["Each is a ΔSCF shift in VASP, with a whole core hole, on r²SCAN's structure in a cell of 160 sites, and is positive for a higher binding energy. A small v is a vacancy. This method missed its lab check: r²SCAN's shifts of hosts' atoms were a mean 56% off those measured for the same bonds at surfaces, at interfaces and in films, mostly too large at charged defects and too small at neutral ones, and its shifts of guests were 89% off. That of Si–H in silicon had the wrong sign, and no metal's line was checked. In our tests on a few gas molecules, the frozen core of this PAW file for Al put two Al 2p shifts a mean 0.15 eV (12%) off all-electron ΔSCF's in PySCF."], "members": [{"member": "F_O–H_i(0)", "note": "The Al is on or near a site of its own, 1.8 Å from the nearest part of the defect, and has 1 H at 1.80 Å, 5 O at 1.85 to 1.97 Å and 1 F at 2.41 Å.", "r²SCAN": 0.02, "HSE06": 0.02, "PBEsol": 0.01}, {"member": "N_O–H_i(0)", "note": "The Al is on or near a site of its own, 2.0 Å from the nearest part of the defect, and has 5 O at 1.88 to 1.93 Å and 1 N at 1.96 Å.", "r²SCAN": -0.2, "HSE06": -0.2, "PBEsol": -0.19}], "agreement": {"margin": 0.1, "all methods": {"on_each_member's_sign": {"agree": 1, "disagree": 0, "too_close_to_tell": 1}, "on_each_pair's_order": {"agree": 1, "disagree": 0}}, "HSE06 against r²SCAN": {"on_each_member's_sign": {"agree": 1, "disagree": 0, "too_close_to_tell": 1}, "on_each_pair's_order": {"agree": 1, "disagree": 0}, "mean_difference": 0.0, "mean_absolute_difference_as_percent_of_the_mean_size": 0.0, "mean_absolute_difference_in_changes_between_members_as_percent_of_their_mean_size": 0.0}, "PBEsol against r²SCAN": {"on_each_member's_sign": {"agree": 1, "disagree": 0, "too_close_to_tell": 1}, "on_each_pair's_order": {"agree": 1, "disagree": 0}, "mean_difference": 0.0, "mean_absolute_difference_as_percent_of_the_mean_size": 9.1, "mean_absolute_difference_in_changes_between_members_as_percent_of_their_mean_size": 9.1}}}, {"quantity": "the O 1s shift of any O that is bonded to H, or else of the defect's own O, or else of the one whose bonds it changes most, or if our count of bonds finds none, of the one within 5.5 Å that has the largest initial-state shift, against its own site in the perfect crystal (or, if it's on none, the mean of the sites), in eV", "methods_and_checks": ["Each is a ΔSCF shift in VASP, with a whole core hole, on r²SCAN's structure in a cell of 160 sites, and is positive for a higher binding energy. A small v is a vacancy. This method missed its lab check: r²SCAN's shifts of hosts' atoms were a mean 56% off those measured for the same bonds at surfaces, at interfaces and in films, mostly too large at charged defects and too small at neutral ones, and its shifts of guests were 89% off. That of Si–H in silicon had the wrong sign, and no metal's line was checked."], "members": [{"member": "F_O–H_i(0)", "note": "The O is on or near a site of its own, 2.1 Å from the nearest part of the defect, and has 2 Al at 1.87 to 1.94 Å and 4 La at 2.34 to 3.15 Å.", "r²SCAN": -0.41, "HSE06": -0.44, "PBEsol": -0.36}, {"member": "N_O–H_i(0)", "note": "The O is on or near a site of its own, 4.7 Å from the nearest part of the defect, and has 2 Al at 1.91 Å and 4 La at 2.44 to 2.82 Å. It was chosen for its initial-state shift.", "r²SCAN": 0.08, "HSE06": 0.09, "PBEsol": 0.08}], "agreement": {"margin": 0.1, "all methods": {"on_each_member's_sign": {"agree": 1, "disagree": 0, "too_close_to_tell": 1}, "on_each_pair's_order": {"agree": 1, "disagree": 0}}, "HSE06 against r²SCAN": {"on_each_member's_sign": {"agree": 1, "disagree": 0, "too_close_to_tell": 1}, "on_each_pair's_order": {"agree": 1, "disagree": 0}, "mean_difference": -0.01, "mean_absolute_difference_as_percent_of_the_mean_size": 8.2, "mean_absolute_difference_in_changes_between_members_as_percent_of_their_mean_size": 8.2}, "PBEsol against r²SCAN": {"on_each_member's_sign": {"agree": 1, "disagree": 0, "too_close_to_tell": 1}, "on_each_pair's_order": {"agree": 1, "disagree": 0}, "mean_difference": 0.025, "mean_absolute_difference_as_percent_of_the_mean_size": 10.2, "mean_absolute_difference_in_changes_between_members_as_percent_of_their_mean_size": 10.2}}}]}